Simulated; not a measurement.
{"material": "Imma MgB₇(001) on R-3m Ca₂Pt₃O₈(0001)", "family": "junctions of semiconductors and insulators", "design": {"substrate": "Ca2Pt3O8", "film": "MgB7", "fit": 1}, "method": "One abrupt interface between two stoichiometric slabs in vacuum, at 0 K, with the film strained to the substrate. Indices are on the axes of each space group's standard setting. Each crystal was relaxed beforehand in r²SCAN+rVV10 in VASP. The learned potential PET-MAD ranked its faces and endings, and with D3 chose the arrangement, and but for magnetic metals and some other magnets set the film's thinning and inner displacements and each slab's far face, which DFT holds as they are. r²SCAN+rVV10 in our DFT code (PAW, 480 eV, dipole correction) relaxed up to 6 Å on each side of the interface, and the same atoms of each slab alone, for up to three pairs of endings. The values are those of the pair with the highest work of separation less the cost of its two cuts, which is the potential's less what the bare slabs gain in DFT. Band edges are those of the unstrained bulk crystals in HSE06, plus any spin–orbit shift from r²SCAN in VASP, lined up by the atoms' potentials in each slab's middle, and followed to the interface along any field there.", "check_against_measurements": {"summary": "The valence offsets were compared with published measurements on 103 pairs, whatever face was measured, and the conduction offsets on 40, many of them derived from measured gaps. They were 0.91 and 0.93 eV off (root mean square). Half of the valence offsets were within 0.38 eV, but 19 missed by over 1 eV, and the worst by 3.9 eV. Sorted afterwards, those with a face that is said to be made neutral by a partly filled plane, or with a warning of a field, did no better than predicting no change, and those with a gap of over 6 eV were about 1.2 eV off. The work and the dipole are unchecked. About a fifth of the library was added after this comparison: most of its magnets, ordered alloys and semimetals, every crystal of over 24 atoms, and those with Pr, Nd or a noble gas.", "properties": {"valence offset": {"bar": "missed, with a mean error in a change of 0.92 eV, against a bar of 0.35 and 1.76 for predicting no change", "least_change_taken_as_resolved": "0.95 eV"}, "conduction offset": {"bar": "missed, with a mean error in a change of 0.70 eV, against a bar of 0.35 and 1.42 for predicting no change", "least_change_taken_as_resolved": "0.95 eV"}}}, "known_limit": "Our DFT code often warns that a k-mesh, which is shifted off Γ, lacks the crystal's symmetry. For 107 bulk crystals with that warning, the HSE06 gaps were within 0.1 eV of VASP's. Its effect on the slabs is untested.", "warnings": ["Only those faces of MgB₇ that have small cells were tried, so it may have one of lower energy.", "Nothing tests how far the two crystals would react in time, or whether this interface could be grown. Other faces, endings or oxygen contents can give very different values."], "caution": "Some of these results are doubtful; see the notes after them.", "substrate": {"formula": "Ca2Pt3O8", "space_group": "R-3m", "lattice_lengths_A": [6.228, 6.228, 15.309], "face": "(0001)", "cells_in_the_ending": 1, "outer_planes_before_relaxing": "Ca, O₄ at 1.2 Å, Pt₃ at 2.2 Å", "on_the_relaxed_bare_face": "each element's outermost atom lies at a depth of 0.0 Å for Ca, 0.8 Å for O and 1.8 Å for Pt", "hse06_gap_eV": 2.96, "r2scan_rvv10_gap_without_spin_orbit_coupling_eV": 1.42, "spin_orbit_coupling_included": true, "bare_ionisation_energy_eV": 5.61, "bare_electron_affinity_eV": 2.65}, "film": {"formula": "MgB7", "space_group": "Imma", "lattice_lengths_A": [5.954, 10.416, 8.092], "face": "(001)", "cells_in_the_ending": 1, "outer_planes_before_relaxing": "Mg, B₆ at 0.7 Å, MgB₂ at 1.0 Å, B₆ at 1.7 Å (the cut goes through a plane of Mg₂, and leaves it partly filled, with Mg)", "on_the_relaxed_bare_face": "each element's outermost atom lies at a depth of 0.0 Å for Mg and 0.7 Å for B", "note": "The lattice lengths are the unstrained crystal's, and the bare levels the strained film's.", "hse06_gap_eV": 2.15, "r2scan_rvv10_gap_without_spin_orbit_coupling_eV": 1.67, "spin_orbit_coupling_included": false, "bare_ionisation_energy_eV": 5.89, "bare_electron_affinity_eV": 3.74}, "fit": "1 cell of MgB₇(001) on 2 of Ca₂Pt₃O₈(0001), with [100] along [1-210], in 67.2 Å² and 258 atoms; the film is strained by +4.6% and +3.6% in the plane and −1.4% along its normal", "values": {"valence_offset_eV": 0.47, "conduction_offset_eV": -0.33, "work_of_separation_J_per_m2": 4.27, "shortest_distance_across_A": 1.41, "interface_dipole_eV": 0.76, "alignment": "straddling (type I), with the lower conduction edge in MgB₇ and the higher valence edge in MgB₇"}, "standard_errors": {}, "definitions": {"valence_offset_eV": "The film's valence edge less the substrate's.", "conduction_offset_eV": "The film's conduction edge less the substrate's.", "work_of_separation_J_per_m2": "The energy to part the interface into two relaxed slabs, with the film still strained.", "shortest_distance_across_A": "The shortest distance between an atom of the substrate and one of the film.", "interface_dipole_eV": "How far joining raises the film's levels against the substrate's, from where a common vacuum level puts them."}, "search": ["the learned potential PET-MAD, with D3's dispersion, relaxed 32 placings, and has a work of separation of 4.10 J/m² for this one", "Ca₂Pt₃O₈ ends, before relaxing and in one cell of its face, in Ca, O₄ at 1.2 Å, Pt₃ at 2.2 Å", "MgB₇ ends, before relaxing and in one cell of its face, in Mg, B₆ at 0.7 Å, MgB₂ at 1.0 Å, B₆ at 1.7 Å (the cut goes through a plane of Mg₂, and leaves it partly filled, with Mg)"], "other_endings": [], "bonding": "shortest distance across 1.41 Å (B–O, the film's atom first); contacts within 1.17 times their covalent radii and 0.7 Å of both atoms' shortest: B–O 8.9 per nm² at 1.41–1.49 Å, Mg–O 10.4 per nm² at 1.98–2.12 Å, B–Ca 1.5 per nm² at 2.97 Å", "structure": {"cell_A": [[6.228, 0.0, 0.0], [0.0, 10.786, 0.0], [0.0, 0.0, 53.76]], "symbols": "Ca O O O O Pt Pt Pt O O O O Ca Ca O O O O Pt Pt Pt O O O O Ca Ca O O O O Pt Pt Pt O O O O Ca Ca O O O O Pt Pt Pt O O O O Ca Ca O O O O Pt Pt Pt O O O O Ca Ca O O O O Pt Pt Pt O O O O Ca Ca O O O O Pt Pt Pt O O O O Ca Ca O O O O Pt Pt Pt O O O O Ca Ca O O O O Pt Pt Pt O O O O Ca Ca O O O O Pt Pt Pt O O O O Ca Mg B B B B B B Mg B B B B B B B B B B B B B B B B Mg B B B B B B Mg Mg B B B B B B Mg B B B B B B B B B B B B B B B B Mg B B B B B B Mg Mg B B B B B B Mg B B B B B B B B B B B B B B B B Mg B B B B B B Mg Mg B B B B B B Mg B B B B B B B B B B B B B B B B Mg B B B B B B Mg", "substrate_atoms": 130, "positions_from_the_learned_potential_A": [[6.22, 0.0, 6.68], [1.75, 1.01, 7.32], [4.47, 1.02, 7.32], [3.11, 3.38, 7.32], [0.0, 3.6, 7.4], [1.56, 2.7, 8.39], [3.11, 0.01, 8.39], [4.66, 2.7, 8.39], [3.11, 1.8, 9.38], [1.4, 4.41, 9.46], [4.82, 4.41, 9.47], [6.23, 1.98, 9.46], [0.0, 0.0, 10.65], [6.23, 3.6, 11.25], [1.72, 4.59, 12.4], [4.51, 4.59, 12.4], [0.0, 1.61, 12.4], [3.11, 1.8, 12.53], [4.67, 0.9, 13.49], [3.11, 3.6, 13.49], [1.56, 0.9, 13.49], [0.0, 0.0, 14.46], [4.51, 2.6, 14.58], [1.72, 2.6, 14.58], [3.11, 0.19, 14.58], [0.0, 3.6, 15.72], [3.11, 1.8, 16.37], [4.83, 2.79, 17.5], [1.39, 2.79, 17.5], [0.0, 5.21, 17.5], [3.11, 5.39, 17.63], [4.67, 4.49, 18.6], [0.0, 1.8, 18.6], [1.56, 4.49, 18.6], [0.0, 3.6, 19.56], [1.39, 0.8, 19.69], [4.83, 0.8, 19.69], [3.11, 3.78, 19.69], [3.11, 1.8, 20.82], [0.0, 0.0, 21.47], [1.72, 0.99, 22.61], [4.51, 0.99, 22.61], [3.11, 3.41, 22.61], [6.23, 3.6, 22.73], [1.56, 2.7, 23.7], [3.11, 0.0, 23.7], [4.67, 2.7, 23.7], [3.11, 1.8, 24.66], [1.39, 4.4, 24.79], [4.83, 4.4, 24.79], [6.23, 1.99, 24.79], [6.12, 0.04, 26.02], [0.12, 3.64, 26.46], [2.16, 4.45, 28.1], [4.97, 4.36, 28.18], [0.85, 1.69, 28.06], [4.0, 1.95, 28.7], [5.76, 1.12, 29.52], [3.57, 3.87, 29.47], [2.64, 0.56, 28.07], [1.26, 0.65, 30.69], [4.81, 3.36, 30.94], [2.06, 3.46, 31.03], [4.47, 0.59, 31.03], [0.51, 3.61, 29.49], [3.11, 5.4, 6.68], [4.86, 6.4, 7.32], [1.36, 6.41, 7.32], [0.0, 8.77, 7.32], [3.11, 8.99, 7.4], [4.68, 8.09, 8.39], [6.23, 5.4, 8.39], [1.55, 8.09, 8.39], [6.22, 7.2, 9.38], [4.52, 9.8, 9.46], [1.71, 9.8, 9.47], [3.11, 7.37, 9.46], [3.11, 5.4, 10.65], [3.11, 8.99, 11.25], [4.83, 9.98, 12.4], [1.39, 9.98, 12.4], [3.11, 7.0, 12.4], [6.23, 7.19, 12.53], [1.56, 6.29, 13.49], [0.0, 8.99, 13.49], [4.67, 6.29, 13.49], [3.11, 5.39, 14.46], [1.39, 8.0, 14.58], [4.83, 8.0, 14.58], [6.23, 5.58, 14.58], [3.11, 8.99, 15.72], [0.0, 7.19, 16.37], [1.72, 8.18, 17.5], [4.51, 8.18, 17.5], [3.11, 10.6, 17.5], [6.23, 10.79, 17.63], [1.56, 9.89, 18.6], [3.11, 7.19, 18.6], [4.67, 9.89, 18.6], [3.11, 8.99, 19.56], [4.51, 6.2, 19.69], [1.72, 6.2, 19.69], [6.23, 9.18, 19.69], [0.0, 7.19, 20.82], [3.11, 5.39, 21.47], [4.83, 6.39, 22.61], [1.39, 6.39, 22.61], [0.0, 8.8, 22.61], [3.11, 8.99, 22.73], [4.67, 8.09, 23.7], [0.0, 5.39, 23.7], [1.56, 8.09, 23.7], [0.0, 7.19, 24.66], [4.51, 9.79, 24.79], [1.72, 9.79, 24.79], [3.11, 7.38, 24.79], [3.15, 5.35, 25.85], [3.11, 8.91, 26.48], [4.55, 9.83, 27.93], [1.31, 9.91, 27.4], [3.57, 6.85, 27.55], [0.5, 6.52, 27.47], [2.03, 6.37, 28.71], [0.17, 9.14, 28.86], [5.18, 6.51, 28.76], [3.59, 5.91, 30.0], [1.86, 8.25, 29.42], [5.82, 8.55, 30.78], [0.39, 6.0, 30.25], [3.72, 9.36, 30.09], [4.54, 7.57, 47.08], [3.2, 9.38, 46.53], [3.2, 5.75, 46.53], [2.36, 0.04, 46.44], [4.0, 4.32, 46.38], [4.01, 0.02, 46.38], [2.35, 4.3, 46.44], [0.89, 2.18, 46.26], [0.12, 6.71, 45.89], [0.12, 8.42, 45.89], [4.78, 9.4, 45.62], [1.64, 5.78, 45.65], [1.64, 9.35, 45.65], [4.78, 5.73, 45.62], [3.22, 1.27, 45.42], [3.22, 3.08, 45.42], [3.2, 8.45, 44.99], [3.2, 6.68, 44.98], [1.66, 0.28, 44.85], [4.78, 4.03, 44.87], [4.78, 0.31, 44.87], [1.66, 4.07, 44.85], [0.09, 3.32, 44.34], [0.1, 1.02, 44.34], [0.19, 7.57, 43.76], [4.18, 9.61, 43.92], [2.25, 5.53, 43.92], [2.26, 9.6, 43.92], [4.18, 5.52, 43.92], [3.22, 0.36, 43.81], [3.22, 3.99, 43.81], [1.64, 2.18, 43.18], [4.77, 2.17, 43.24], [0.11, 3.97, 42.64], [0.11, 0.38, 42.64], [5.36, 5.51, 42.55], [1.08, 9.63, 42.55], [1.08, 5.51, 42.55], [5.36, 9.63, 42.55], [3.22, 7.57, 42.38], [3.22, 1.04, 42.12], [3.22, 3.31, 42.12], [1.62, 4.04, 41.58], [4.82, 0.31, 41.58], [4.82, 4.04, 41.58], [1.62, 0.31, 41.58], [0.11, 6.65, 41.46], [0.11, 8.48, 41.46], [0.11, 3.09, 41.0], [0.11, 1.26, 41.0], [4.82, 5.7, 40.88], [1.62, 9.43, 40.88], [1.62, 5.71, 40.88], [4.82, 9.43, 40.88], [3.22, 8.71, 40.34], [3.22, 6.42, 40.34], [3.22, 2.17, 40.08], [1.07, 4.22, 39.91], [5.38, 0.13, 39.91], [5.38, 4.22, 39.91], [1.07, 0.13, 39.91], [0.11, 5.76, 39.82], [0.11, 9.37, 39.82], [4.78, 7.57, 39.24], [1.67, 7.57, 39.24], [3.22, 9.37, 38.66], [3.22, 5.77, 38.65], [2.26, 0.13, 38.56], [4.18, 4.22, 38.56], [4.18, 0.13, 38.56], [2.27, 4.22, 38.56], [0.11, 2.17, 38.39], [0.11, 6.43, 38.13], [0.11, 8.71, 38.13], [4.74, 9.43, 37.59], [1.71, 5.7, 37.59], [1.71, 9.43, 37.59], [4.74, 5.71, 37.59], [3.22, 1.26, 37.47], [3.22, 3.09, 37.47], [3.22, 8.49, 37.01], [3.22, 6.65, 37.01], [1.71, 0.31, 36.89], [4.74, 4.04, 36.89], [4.74, 0.31, 36.89], [1.71, 4.04, 36.89], [0.11, 3.32, 36.35], [0.11, 1.03, 36.35], [0.58, 7.56, 36.09], [4.18, 9.62, 35.96], [2.28, 5.51, 35.92], [2.26, 9.61, 35.92], [4.2, 5.5, 35.91], [3.2, 0.37, 35.83], [3.23, 3.95, 35.82], [1.64, 2.17, 35.19], [4.78, 2.17, 35.19], [0.13, 4.0, 34.67], [0.09, 0.34, 34.67], [5.39, 5.53, 34.5], [1.07, 9.59, 34.55], [1.1, 5.53, 34.52], [5.35, 9.59, 34.63], [3.82, 7.55, 34.64], [3.17, 1.0, 34.12], [3.25, 3.3, 34.1], [1.66, 4.03, 33.63], [4.75, 0.28, 33.71], [4.84, 4.04, 33.59], [1.58, 0.28, 33.55], [0.12, 6.63, 33.37], [0.06, 8.45, 33.48], [0.14, 3.06, 33.13], [0.03, 1.23, 33.13], [4.79, 5.69, 32.77], [1.54, 9.38, 32.84], [1.66, 5.69, 32.81], [4.67, 9.37, 33.0], [3.12, 8.4, 32.63], [3.2, 6.67, 32.54], [3.31, 2.0, 31.77], [1.17, 4.13, 32.01], [5.26, 0.09, 32.1], [5.44, 4.14, 31.95], [0.81, 0.11, 31.92], [0.16, 5.59, 31.72], [6.09, 9.32, 31.92], [1.37, 7.58, 31.22]], "relaxed_positions_A": [[6.22, 0.0, 6.68], [1.75, 1.01, 7.32], [4.47, 1.02, 7.32], [3.11, 3.38, 7.32], [0.0, 3.6, 7.4], [1.56, 2.7, 8.39], [3.11, 0.01, 8.39], [4.66, 2.7, 8.39], [3.11, 1.8, 9.38], [1.4, 4.41, 9.46], [4.82, 4.41, 9.47], [6.23, 1.98, 9.46], [0.0, 0.0, 10.65], [6.23, 3.6, 11.25], [1.72, 4.59, 12.4], [4.51, 4.59, 12.4], [0.0, 1.61, 12.4], [3.11, 1.8, 12.53], [4.67, 0.9, 13.49], [3.11, 3.6, 13.49], [1.56, 0.9, 13.49], [0.0, 0.0, 14.46], [4.51, 2.6, 14.58], [1.72, 2.6, 14.58], [3.11, 0.19, 14.58], [0.0, 3.6, 15.72], [3.11, 1.8, 16.37], [4.83, 2.79, 17.5], [1.39, 2.79, 17.5], [0.0, 5.21, 17.5], [3.11, 5.39, 17.63], [4.67, 4.49, 18.6], [0.0, 1.8, 18.6], [1.56, 4.49, 18.6], [0.0, 3.6, 19.56], [1.39, 0.8, 19.69], [4.83, 0.8, 19.69], [3.11, 3.78, 19.69], [3.11, 1.8, 20.82], [0.0, 0.0, 21.47], [1.72, 0.99, 22.61], [4.51, 0.99, 22.61], [3.11, 3.41, 22.61], [6.23, 3.6, 22.73], [1.56, 2.7, 23.7], [3.11, 0.0, 23.7], [4.67, 2.7, 23.7], [3.11, 1.8, 24.66], [1.39, 4.4, 24.79], [4.83, 4.4, 24.79], [6.23, 1.99, 24.79], [6.14, 0.07, 25.97], [0.01, 3.61, 26.48], [1.82, 4.49, 28.03], [4.6, 4.09, 27.95], [0.42, 1.68, 27.88], [3.23, 2.15, 29.16], [5.47, 0.86, 29.31], [3.26, 4.08, 29.44], [2.32, 0.88, 27.99], [0.97, 1.0, 30.79], [4.57, 3.52, 30.91], [1.77, 3.68, 31.0], [4.27, 0.48, 30.96], [0.13, 3.58, 29.43], [3.11, 5.4, 6.68], [4.86, 6.4, 7.32], [1.36, 6.41, 7.32], [0.0, 8.77, 7.32], [3.11, 8.99, 7.4], [4.68, 8.09, 8.39], [6.23, 5.4, 8.39], [1.55, 8.09, 8.39], [6.22, 7.2, 9.38], [4.52, 9.8, 9.46], [1.71, 9.8, 9.47], [3.11, 7.37, 9.46], [3.11, 5.4, 10.65], [3.11, 8.99, 11.25], [4.83, 9.98, 12.4], [1.39, 9.98, 12.4], [3.11, 7.0, 12.4], [6.23, 7.19, 12.53], [1.56, 6.29, 13.49], [0.0, 8.99, 13.49], [4.67, 6.29, 13.49], [3.11, 5.39, 14.46], [1.39, 8.0, 14.58], [4.83, 8.0, 14.58], [6.23, 5.58, 14.58], [3.11, 8.99, 15.72], [0.0, 7.19, 16.37], [1.72, 8.18, 17.5], [4.51, 8.18, 17.5], [3.11, 10.6, 17.5], [6.23, 10.79, 17.63], [1.56, 9.89, 18.6], [3.11, 7.19, 18.6], [4.67, 9.89, 18.6], [3.11, 8.99, 19.56], [4.51, 6.2, 19.69], [1.72, 6.2, 19.69], [6.23, 9.18, 19.69], [0.0, 7.19, 20.82], [3.11, 5.39, 21.47], [4.83, 6.39, 22.61], [1.39, 6.39, 22.61], [0.0, 8.8, 22.61], [3.11, 8.99, 22.73], [4.67, 8.09, 23.7], [0.0, 5.39, 23.7], [1.56, 8.09, 23.7], [0.0, 7.19, 24.66], [4.51, 9.79, 24.79], [1.72, 9.79, 24.79], [3.11, 7.38, 24.79], [3.16, 5.25, 26.01], [3.13, 8.98, 26.49], [4.13, 10.79, 27.98], [1.39, 10.01, 27.38], [3.35, 6.92, 27.54], [0.19, 6.76, 27.53], [1.77, 6.44, 28.67], [0.56, 9.54, 29.09], [4.9, 6.63, 28.81], [3.33, 6.07, 29.94], [1.98, 8.22, 29.41], [5.97, 8.77, 30.79], [0.14, 6.16, 30.27], [3.91, 9.19, 29.96], [4.32, 7.72, 47.15], [2.98, 9.54, 46.61], [2.98, 5.9, 46.6], [2.14, 0.2, 46.51], [3.79, 4.47, 46.45], [3.79, 0.18, 46.45], [2.13, 4.46, 46.52], [0.68, 2.34, 46.33], [-0.1, 6.87, 45.96], [-0.1, 8.57, 45.96], [4.56, 9.55, 45.69], [1.42, 5.94, 45.72], [1.42, 9.5, 45.72], [4.56, 5.89, 45.7], [3.0, 1.42, 45.49], [3.01, 3.23, 45.49], [2.99, 8.61, 45.06], [2.98, 6.84, 45.06], [1.44, 0.44, 44.93], [4.56, 4.19, 44.94], [4.56, 0.47, 44.94], [1.44, 4.22, 44.92], [-0.12, 3.48, 44.41], [-0.12, 1.18, 44.41], [-0.02, 7.72, 43.83], [3.96, 9.77, 43.99], [2.04, 5.68, 43.99], [2.04, 9.76, 43.99], [3.96, 5.67, 43.99], [3.0, 0.51, 43.88], [3.01, 4.14, 43.88], [1.42, 2.33, 43.25], [4.55, 2.33, 43.31], [-0.11, 4.12, 42.71], [-0.11, 0.54, 42.71], [5.15, 5.66, 42.62], [0.86, 9.79, 42.62], [0.86, 5.66, 42.62], [5.15, 9.78, 42.62], [3.0, 7.72, 42.45], [3.0, 1.19, 42.2], [3.01, 3.47, 42.2], [1.41, 4.19, 41.65], [4.6, 0.47, 41.66], [4.6, 4.19, 41.65], [1.41, 0.47, 41.65], [-0.11, 6.8, 41.53], [-0.11, 8.64, 41.54], [-0.11, 3.25, 41.07], [-0.11, 1.41, 41.07], [4.6, 5.86, 40.95], [1.41, 9.59, 40.95], [1.41, 5.86, 40.95], [4.6, 9.59, 40.95], [3.0, 8.87, 40.41], [3.01, 6.58, 40.41], [3.0, 2.33, 40.15], [0.85, 4.37, 39.98], [5.16, 0.29, 39.98], [5.16, 4.37, 39.98], [0.85, 0.29, 39.98], [-0.11, 5.92, 39.89], [-0.11, 9.53, 39.89], [4.56, 7.72, 39.31], [1.45, 7.72, 39.31], [3.01, 9.53, 38.73], [3.01, 5.92, 38.73], [2.05, 0.28, 38.64], [3.96, 4.38, 38.64], [3.96, 0.28, 38.64], [2.05, 4.38, 38.64], [-0.11, 2.33, 38.46], [-0.11, 6.59, 38.21], [-0.11, 8.86, 38.21], [4.52, 9.58, 37.66], [1.49, 5.86, 37.67], [1.49, 9.59, 37.66], [4.52, 5.86, 37.66], [3.0, 1.41, 37.54], [3.01, 3.25, 37.55], [3.01, 8.64, 37.08], [3.0, 6.8, 37.08], [1.49, 0.46, 36.96], [4.52, 4.19, 36.96], [4.52, 0.47, 36.96], [1.49, 4.19, 36.96], [-0.11, 3.47, 36.42], [-0.11, 1.19, 36.42], [0.52, 7.72, 36.14], [3.97, 9.78, 36.02], [2.04, 5.66, 35.97], [2.04, 9.79, 35.98], [3.97, 5.65, 35.98], [2.99, 0.54, 35.94], [3.01, 4.11, 35.93], [1.43, 2.32, 35.2], [4.57, 2.32, 35.19], [-0.1, 4.14, 34.72], [-0.14, 0.48, 34.76], [5.18, 5.66, 34.55], [0.86, 9.74, 34.61], [0.85, 5.68, 34.56], [5.15, 9.72, 34.68], [3.8, 7.7, 34.64], [2.96, 0.87, 34.22], [3.01, 3.76, 34.22], [1.41, 4.2, 33.66], [4.54, 0.38, 33.72], [4.62, 4.2, 33.61], [1.34, 0.43, 33.61], [-0.1, 6.78, 33.44], [-0.12, 8.59, 33.56], [-0.12, 3.2, 33.15], [-0.21, 1.38, 33.19], [4.59, 5.86, 32.8], [1.39, 9.53, 32.9], [1.44, 5.85, 32.84], [4.51, 9.48, 33.01], [2.96, 8.56, 32.7], [3.01, 6.79, 32.62], [2.77, 1.87, 31.06], [0.93, 4.27, 32.0], [5.07, 0.18, 32.11], [5.2, 4.25, 31.95], [0.59, 0.33, 31.98], [-0.07, 5.74, 31.69], [6.03, 9.49, 32.0], [1.33, 7.65, 31.2]], "largest_force_eV_per_A": 0.057}, "notes_on_the_results": {"warnings": ["The slab of MgB₇ carries a field, by which its levels are put 0.30 eV higher at the interface than in its middle. The values are less sure for that.", "Alone, the slab of MgB₇ has states deep in its gap, as a face that isn't fully reconstructed does. Its bare levels, the dipole and the work may therefore be far from a real surface's, and so may the line-up where the crystals hardly bond.", "The joined cell has next to no gap in r²SCAN, so the offsets depend on how the states there are filled.", "The joined cell has rearranged, moving an atom of O in Ca₂Pt₃O₈ by 1.7 Å and an atom of Mg in MgB₇ by 1.2 Å, and another search could end elsewhere.", "The crystals have begun to react or mix, and the values include that. These atoms have lost at least half of their shortest bonds to their own crystal, and are bonded to the other: 1 O of Ca₂Pt₃O₈ (from Pt to B) and 1 Pt of Ca₂Pt₃O₈ (from O to Mg).", "Alone, the slab of Ca₂Pt₃O₈ has rearranged, moving an atom of Ca by 1.4 Å, much as in the joined cell. Its bare levels are that slab's, and the work is measured against it."]}, "run_times": ["structure search with the learned potential PET-MAD and D3 (258 atoms): 940 s on 16 vCPUs (AMD EPYC).", "r²SCAN+rVV10 potentials and edges of a bulk crystal in our DFT code, 2 runs (13 to 32 atoms): 8 to 11 s each on 16 vCPUs (Intel Xeon).", "HSE06 band edges of a bulk crystal in our DFT code, 2 runs (13 to 32 atoms): 10 to 22 s each on 16 vCPUs (AMD EPYC, Intel Xeon).", "r²SCAN+rVV10 relaxation of a slab in our DFT code, 5 runs (128 to 258 atoms): 295 to 4,121 s each on 16 vCPUs (AMD EPYC, Intel Xeon).", "r²SCAN+rVV10 single point of a slab in our DFT code, 3 runs (128 to 258 atoms): 37 to 634 s each on 16 vCPUs (Intel Xeon)."]}